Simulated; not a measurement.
{"film": "amorphous InGaZnO₄ of low density (5.53 g/cm³)", "defect": "two H in an oxygen vacancy", "series": "Pairs of H in oxygen vacancies in amorphous InGaZnO₄ of low density (5.53 g/cm³), from site to site", "method": "Plane-wave PAW DFT in our DFT code, at the one k-point (¼, ¼, ¼) and at the film's own fixed lattice. r²SCAN found the structures, with the middle of a smooth cutoff at 330 eV in the searches and then at 540 eV. HSE06, DD-PBE0 and HISS are single points at those structures, at 510 eV. DD-PBE0 has 1/ε∞ = 0.292 of exact exchange, by the film's calculated ε∞, and HISS is a double range-separated hybrid. An even number of electrons was relaxed without spin, and then tested for a lower magnetic state in r²SCAN, but in the hybrids only at saddles with a narrow gap. \"HSE06, relaxed\" is no single point, but has each structure converged again in HSE06. At each charge DFT relaxed starting structures about the site, and for a full shell that stayed there a learned potential proposed more. The lowest form at the site was taken, which needn't be the lowest in the cell. Where hops were searched, it then settled, step by step, into any lower minimum that it reaches with its electrons kept, either over less than 0.2 eV or, if that minimum is no hop away, by a way no higher than its lowest hop. Values are for the settled form unless they say otherwise. At charge 0 only forms with both H on metals were searched, and others may lie lower. At +2, which was searched less widely, the pair is H₂, or one H on metal with a hydroxyl near it. A hop moves an O or H by over 1.5 Å to another site, or changes what an H is bonded to. It keeps any trapped electrons at every minimum and saddle on its way, and in r²SCAN has a barrier back of at least 0.15 eV. Its barrier is r²SCAN's highest saddle over the start, with no zero-point energy or correction for images. Where it has several, those within 0.1 eV of that one were tested too, and some lower ones, as where its prefactor is large. Its rate adds the waiting time over any of them that lengthens the wait by a quarter or more in some method. An untested one may still be the slowest. A rate is along that one way, and counts no time in any minimum but the start. A hop's end may fall further. A single hop may be undone, so these aren't the activation energies of diffusion. Climbing-image nudged elastic bands (NEBs) ran towards the likeliest neighbouring minima. A saddle was sought at each hump, and any that converged was relaxed down both sides, until saddles, or NEBs with no hump, joined the two ends, or a few rounds had run. The lowest hops found are given, with each sort of end in turn. Rates are from harmonic transition-state theory with quantum modes and no thermal expansion, times Skodje and Truhlar's tunnelling factor for a parabolic barrier. A prefactor is one saddle's rate divided by exp(−barrier/kT), so it includes the zero-point energy, which the barrier leaves out. Every method's rate has r²SCAN's prefactor, in which any other mode within 15 cm⁻¹ of zero counts as 15. The modes are the whole cell's, at the lower cutoff. Structures and charges are r²SCAN's. In, Ga and Zn count as bonded to O within 2.65, 2.35 and 2.5 Å, and to H within 2.45, 2.2 and 2.25. A bond to O is broken or made if it passes that by 0.15 Å on both sides. Coordinates are in Å from the O, the vacant site, the H or the middle of two H.", "film's_making": "The film is modelled by 8 cubic, periodic and stoichiometric cells of 168 atoms, with no surface and no hydrogen of their own. A learned potential cooled each from a melt, at 10 K/ps from 1,900 to 700 K, in a swollen box that it then released, which left it less dense, with wider voids. r²SCAN relaxed the cells to zero pressure, though a cube keeps a shear stress of about 1 GPa, and aged them: it put a vacancy (neutral, and +2) or a proton at each O, or a hydride beside each metal atom, relaxed, undid that and relaxed again, and kept any form that was over 0.04 eV lower with no O–O or metal–metal bond. A wider search can still find lower ones. A sputtered or ALD film isn't made so, and its structure may differ.", "known_errors": "At 34 sites r²SCAN's search was repeated with twice the effort and another seed. Of their 50 lowest barriers, 37 stayed within 0.05 eV. The rest moved by a median of 24%, and three several-fold, mostly as the defect began in another form. At the full cutoff and with opposite finite differences, 12 hops' r²SCAN prefactors moved by 0.08 of a decade (root mean square; 20%), but the harmonic approximation itself wasn't tested. Converged again in cells eight times as large, in r²SCAN at the lower cutoff, 61 barriers moved by 0.10 eV (root mean square; 12% of their mean), and most where the defect rearranges the film widely. Nine more had saddles whose filled level lay over r²SCAN's conduction edge or within 0.3 eV of it, and at least four of those ionised. Even with their electrons kept at the defect, the nine fell by 25% on average (17% in HSE06 at those structures), and two by over 75%. At the same structures, 31 r²SCAN barriers differed in VASP by 0.05 eV (root mean square; 6%). Against the RPA at the same structures, 36 barriers of defects with H were on average 12% lower in r²SCAN, and 7 to 8% in HSE06 and DD-PBE0, while HISS's scattered by 12%. For 24 of bare vacancies, the root mean square difference was 5% in HSE06 and DD-PBE0, 10% in r²SCAN and 14% in HISS.", "lab_check": "We found no measured barrier or rate that is known to be this defect's, so these values are unchecked. Models of films' anneals and transistors' drift that were built on like calculations have missed their tests against measurements.", "cell": {"atoms": "In24 Ga24 Zn24 O96", "side_Å": 13.27, "film's_density_g/cm³": 5.53}, "site": "cell 6, site 156 (In4), an O that was chosen at random, apart from its cell's others, but its defect then led to a lower form of the cell, in which it needn't be a typical one", "charges": [{"charge": "0", "start": {"vacant_O_site_in_the_perfect_film": {"its_metals_(and_how_many_O_each_has)": "In at 2.15 Å (6 O), In at 2.16 Å (6 O), In at 2.25 Å (5 O), In at 2.28 Å (5 O)", "Bader_charge_e": -1.3, "electron's_potential_energy_over_the_mean_at_O_eV": 0.43}, "hydrogen_is": "two H on metals", "hydrogen": [{"nearest_O_Å": 2.344, "its_metals": "In at 1.88 Å (4 O), In at 1.92 Å (5 O), In at 2.45 Å (4 O)", "other_H_Å": 2.564, "Bader_charge_e": -0.46}, {"nearest_O_Å": 2.471, "its_metals": "In at 1.81 Å (4 O), Zn at 1.83 Å (4 O)", "other_H_Å": 2.564, "Bader_charge_e": -0.42}]}, "search": "61 relaxations at neighbouring places, 18 NEBs and 18 saddles", "ionising": "It can give electrons to the conduction band, as it becomes one H on metal and a hydroxyl. In r²SCAN the lowest such way found has its top 1.47 eV over the start. That is only an upper bound, and has no rate, since the band lies well over its true edge at this k-point.", "hops": [{"hop": "H moves among the metals", "saddles_on_the_way": 1, "H_moves_Å": [3.34, 0.35], "film's_change": {"furthest_move": "Zn by 0.82 Å", "move_over_0.5_Å": "1 Zn and 1 O", "bonds_broken": "1 In–O and 1 Zn–O"}, "saddle": {"its_unstable_mode_moves_most": "H", "hydrogen": [{"nearest_O_Å": 2.556, "its_metals": "In at 1.80 Å (4 O)", "other_H_Å": 5.157, "Bader_charge_e": -0.38}, {"nearest_O_Å": 2.546, "its_metals": "Zn at 1.77 Å (3 O), In at 1.81 Å (4 O)", "other_H_Å": 5.157, "Bader_charge_e": -0.42}], "atoms_within_3.5_Å_of_the_moving_H_xyz": "H 0.00 0.00 0.00; In 1.17 0.68 -1.18; O 1.87 -1.46 -0.96; Zn 1.69 0.80 1.84; O -0.60 1.75 -1.98; O 2.01 1.81 0.28; O -1.36 -1.63 -2.28; In 0.51 -2.51 -2.20; O 2.55 -0.94 2.04; In -1.50 0.26 -3.04; Zn 2.25 -2.40 0.92", "imaginary_wavenumber_cm⁻¹": 92}, "end": {"hydrogen_is": "two H on metals", "hydrogen": [{"nearest_O_Å": 2.583, "its_metals": "Zn at 1.64 Å (3 O), In at 2.15 Å (4 O)", "other_H_Å": 5.459, "Bader_charge_e": -0.43}, {"nearest_O_Å": 2.554, "its_metals": "Zn at 1.77 Å (3 O), In at 1.81 Å (4 O)", "other_H_Å": 5.459, "Bader_charge_e": -0.43}]}, "end_over_the_start_eV": {"r²SCAN": 0.38, "HSE06": 0.32, "DD-PBE0": 0.32, "HISS": 0.26}, "barrier_eV": {"r²SCAN": 0.63, "HSE06": 0.57, "DD-PBE0": 0.57, "HISS": 0.54}, "barrier's_range_across_methods": {"eV": 0.09, "percent_of_their_mean": 16}, "zero-point_change_eV": -0.04, "rates": {"100 °C": {"prefactor_THz": 61.0, "log10_of_the_rate_per_second": {"r²SCAN": 5.2, "HSE06": 6.1, "DD-PBE0": 6.1, "HISS": 6.5}, "range_in_decades": 1.2, "H's_rate_over_D's": 1.3}, "250 °C": {"prefactor_THz": 55.0, "log10_of_the_rate_per_second": {"r²SCAN": 7.6, "HSE06": 8.3, "DD-PBE0": 8.2, "HISS": 8.5}, "range_in_decades": 0.9, "H's_rate_over_D's": 1.2}, "400 °C": {"prefactor_THz": 53.0, "log10_of_the_rate_per_second": {"r²SCAN": 9.0, "HSE06": 9.5, "DD-PBE0": 9.4, "HISS": 9.7}, "range_in_decades": 0.7, "H's_rate_over_D's": 1.1}}}, {"hop": "from two H on metals to one H on metal and a hydroxyl", "saddles_on_the_way": 2, "H_moves_Å": [3.97, 0.25], "film's_change": {"furthest_move": "O by 1.31 Å", "move_over_0.5_Å": "3 O", "bonds_broken": "2 In–O"}, "saddle": {"its_unstable_mode_moves_most": "H", "hydrogen": [{"nearest_O_Å": 1.506, "its_metals": "In at 1.84 Å (3 O), In at 2.29 Å (4 O)", "other_H_Å": 4.718, "Bader_charge_e": -0.04}, {"nearest_O_Å": 2.584, "its_metals": "Zn at 1.80 Å (3 O), In at 1.82 Å (4 O)", "other_H_Å": 4.718, "Bader_charge_e": -0.43}], "atoms_within_3.5_Å_of_the_moving_H_xyz": "H 0.00 0.00 0.00; O -1.20 0.75 -0.51; In 1.72 -0.64 0.06; In -1.33 -0.99 -1.57; Ga -0.14 2.13 -1.06; O 2.46 0.28 1.72; O 0.18 -0.74 -2.95; O -1.14 -2.86 -0.76; O 0.09 3.17 0.48; O 1.46 2.30 -1.92; O 3.06 -0.19 -1.54; O 2.04 -2.74 0.60", "imaginary_wavenumber_cm⁻¹": 627}, "end": {"hydrogen_is": "one H on metal and a hydroxyl", "hydrogen": [{"nearest_O_Å": 0.968, "next_O_Å": 2.65, "between_those_O_Å": 2.81, "nearest_O's_metals": "Ga at 1.91 Å (4 O), In at 2.16 Å (4 O)", "other_H_Å": 6.097, "Bader_charge_e": 0.59}, {"nearest_O_Å": 2.595, "its_metals": "In at 1.82 Å (4 O), Zn at 1.85 Å (3 O)", "other_H_Å": 6.097, "Bader_charge_e": -0.44}], "trapped_electrons": {"of_the_highest_filled_level": "In with 3 O has 28% (and gains 0.90 e), In with 4 O has 6% (and gains 0.15 e)", "closest_of_those_metals": "In–In at 3.08 Å, against 3.18 in the perfect film"}}, "end_over_the_start_eV": {"r²SCAN": -0.07, "HSE06": -0.17, "DD-PBE0": -0.12, "HISS": -0.02}, "barrier_eV": {"r²SCAN": 0.97, "HSE06": 0.92, "DD-PBE0": 0.94, "HISS": 0.98}, "barrier's_range_across_methods": {"eV": 0.06, "percent_of_their_mean": 6}, "zero-point_change_eV": -0.07, "rates": {"100 °C": {"prefactor_THz": 550.0, "log10_of_the_rate_per_second": {"r²SCAN": 1.7, "HSE06": 2.3, "DD-PBE0": 2.0, "HISS": 1.5}, "range_in_decades": 0.8, "H's_rate_over_D's": 2.1}, "250 °C": {"prefactor_THz": 340.0, "log10_of_the_rate_per_second": {"r²SCAN": 5.2, "HSE06": 5.7, "DD-PBE0": 5.5, "HISS": 5.1}, "range_in_decades": 0.6, "H's_rate_over_D's": 1.6}, "400 °C": {"prefactor_THz": 280.0, "log10_of_the_rate_per_second": {"r²SCAN": 7.2, "HSE06": 7.6, "DD-PBE0": 7.4, "HISS": 7.1}, "range_in_decades": 0.5, "H's_rate_over_D's": 1.5}}}, {"hop": "from two H on metals to H₂", "saddles_on_the_way": 1, "H_moves_Å": [2.4, 0.69], "film's_change": {"furthest_move": "O by 0.89 Å", "move_over_0.5_Å": "4 O, 2 Zn and 1 In", "bonds_broken": "2 In–O, 1 Ga–O and 3 Zn–O", "bonds_made": "2 In–O and 2 Zn–O"}, "saddle": {"its_unstable_mode_moves_most": "H", "hydrogen": [{"nearest_O_Å": 2.588, "its_metals": "In at 2.05 Å (5 O), In at 2.37 Å (4 O), In at 2.43 Å (5 O)", "other_H_Å": 1.072, "Bader_charge_e": -0.19}, {"nearest_O_Å": 2.682, "its_metals": "In at 1.89 Å (5 O)", "other_H_Å": 1.072, "Bader_charge_e": -0.28}], "atoms_within_3.5_Å_of_the_moving_H_xyz": "H 0.00 0.00 0.00; H 0.39 -0.08 -0.99; In -0.71 -1.45 1.26; In 0.25 1.39 1.91; In 0.81 1.68 -1.57; O -1.28 2.02 -1.00; O 1.60 2.05 0.42; O 1.50 -2.22 0.65; In -2.56 1.15 0.37; O 0.82 -0.58 2.73; O -0.99 -2.77 -0.36; O -2.68 -0.75 1.12; Ga 2.40 -1.28 1.96; O -1.66 2.47 1.72; Zn 2.50 -2.17 -0.96", "imaginary_wavenumber_cm⁻¹": 951}, "end": {"hydrogen_is": "H₂", "hydrogen": [{"nearest_O_Å": 2.212, "its_metals": "In at 2.44 Å (5 O)", "other_H_Å": 0.752, "Bader_charge_e": -0.03}, {"nearest_O_Å": 2.179, "other_H_Å": 0.752, "Bader_charge_e": 0.01}], "trapped_electrons": {"of_the_highest_filled_level": "In with 4 O has 19% (and gains 0.69 e), In with 4 O has 14% (and gains 0.42 e)", "closest_of_those_metals": "In–In at 2.90 Å, against 3.25 in the perfect film"}}, "end_over_the_start_eV": {"r²SCAN": 0.0, "HSE06": 0.07, "DD-PBE0": 0.13, "HISS": 0.26}, "barrier_eV": {"r²SCAN": 1.16, "HSE06": 1.26, "DD-PBE0": 1.33, "HISS": 1.5}, "barrier's_range_across_methods": {"eV": 0.34, "percent_of_their_mean": 26}, "zero-point_change_eV": -0.1, "rates": {"100 °C": {"prefactor_THz": 87.0, "log10_of_the_rate_per_second": {"HSE06": -3.0, "DD-PBE0": -4.0, "HISS": -6.3}, "range_in_decades": 3.3, "H's_rate_over_D's": 3.2}, "250 °C": {"prefactor_THz": 34.0, "log10_of_the_rate_per_second": {"HSE06": 1.4, "DD-PBE0": 0.7, "HISS": -0.9}, "range_in_decades": 2.3, "H's_rate_over_D's": 2.2}, "400 °C": {"prefactor_THz": 23.0, "log10_of_the_rate_per_second": {"HSE06": 4.0, "DD-PBE0": 3.4, "HISS": 2.2}, "range_in_decades": 1.8, "H's_rate_over_D's": 1.8}}, "notes": ["At the saddle, in r²SCAN, the highest filled level lies over the conduction edge or within 0.3 eV of it, so in a larger cell the band may take its electrons."]}], "notes": ["At the start, relaxing in HSE06 led to another structure, with a move of 0.6 Å, so that has no value."]}], "note_on_the_runs": "A run of rough relaxations has up to four, with the time of all and the steps of the longest.", "run_times": ["rough r²SCAN relaxations of a search, in our DFT code, 16 runs (169 atoms): 202 to 651 s each on 8 vCPUs (AMD EPYC).", "rough r²SCAN bands, with their saddles and descents, in our DFT code, 18 runs (169 atoms): 122 to 2,077 s each on 8 vCPUs (AMD EPYC).", "r²SCAN saddle search and single point, in our DFT code, 4 runs (169 atoms): 336 to 357 s each on 8 vCPUs (AMD EPYC, Intel Xeon).", "single points in HSE06, DD-PBE0, HISS, with the search for lower states, in our DFT code, 6 runs (169 atoms): 38 to 120 s each on one H200.", "HSE06 saddle search and single point, in our DFT code, 3 runs (169 atoms): 28 to 33 s each on one H200.", "r²SCAN relaxation and single point, in our DFT code, 3 runs (169 atoms): 262 to 328 s each on 8 vCPUs (AMD EPYC).", "HSE06 relaxation and single point, in our DFT code, 3 runs (169 atoms): 27 to 31 s each on one H200.", "the whole cell's rough r²SCAN force constants, by finite differences, in our DFT code, 4 runs (169 atoms): 176 to 195 s each on one H200.", "the whole cell's rough r²SCAN force constants, by finite differences, in our DFT code (169 atoms): 256 s on one H100.", "single points in r²SCAN, HSE06, DD-PBE0, HISS, with the search for lower states, in our DFT code, 2 runs (169 atoms): 41 to 46 s each on one H100."]}